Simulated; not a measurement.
{"formula": "Li3AuGa2", "space_group": "I4_1/amd", "property": "plasma frequency and Fermi velocity", "method": {"name": "r²SCAN", "program": "The DFT code and BoltzTraP2 26.3.1", "known_error": "In our tests on 28 metals, its plasma frequencies missed the measured ones by 13% in the median and were mostly too high, most of all in the magnets Fe and FeSn, at 1.7 and 2.6 times the measured."}, "notes": ["BoltzTraP2 interpolated the bands from 1826 irreducible k-points. The sums over the Fermi surface are at 300 K, without spin–orbit coupling. The plasma frequency is Drude's, unscreened. All electrons are taken to have one mean free path λ, which isn't calculated. Correlations that make electrons heavier are left out."], "structure": {"origin_choice": 2, "cell": {"a": 4.346, "c": 18.632}, "sites": [["Li", "4a", 0, 0.75, 0.125], ["Li", "8e", 0, 0.25, 0.2081], ["Au", "4b", 0, 0.25, 0.375], ["Ga", "8e", 0, 0.25, 0.042]], "relaxed_in": "r²SCAN", "starting_structure": "a guess, made by putting other elements into another crystal's structure, and relaxing or resizing it with learned potentials"}, "values": {"plasma_frequency_eV": 6.39, "rms_fermi_velocity_1e5_m_per_s": 9.69, "resistivity_times_mean_free_path_1e-16_ohm_m2": 12.1, "lowest_plasma_frequency_eV": 5.54, "highest_plasma_frequency_eV": 6.78, "resistivity_times_mean_free_path_along_best_axis_1e-16_ohm_m2": 10.7, "resistivity_times_mean_free_path_along_worst_axis_1e-16_ohm_m2": 16.4}, "ground_state": {"method": "r²SCAN", "program": "dft", "energy_above_hull_meV_per_atom": 0, "magnetic_order": "none"}, "notes_on_the_results": {"notes": ["The plasma frequency is 6.78 eV in the ab plane and 5.54 along c, with a root mean square of 6.39. On their own k-mesh, these sums have 0.24 states per eV and atom at the Fermi level.", "The resistivity times λ is 10.7 × 10⁻¹⁶ Ω m² in the ab plane and 16.4 along c, with a harmonic mean of 12.1."]}, "run_times": {"this_property": ["r²SCAN single point with band energies (12 atoms, 243 k-points, bands at 60 k-points): 16 s on 4 vCPUs (Intel Xeon).", "r²SCAN single point with band energies, 8 runs (12 atoms, 243 k-points): from 8 s (bands at 320 k-points) to 33 s (bands at 1,826 k-points) on 16 vCPUs (Intel Xeon), summing to 1.8 min.", "BoltzTraP2, band interpolation and Boltzmann transport, 5 runs (12 atoms, 6 bands): from 10 s (264 irreducible k-points) to 40 s (1,826 irreducible k-points) on 4 vCPUs (AMD EPYC), summing to 89 s.", "Together these used 36 vCPU-minutes."]}}